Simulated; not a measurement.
{"film": "amorphous In–Ga–Zn oxide (In:Ga:Zn = 1:3:6)", "defect": "one H in an oxygen vacancy", "series": "Single H atoms in oxygen vacancies in amorphous In–Ga–Zn oxide (In:Ga:Zn = 1:3:6), from site to site", "method": "Plane-wave PAW DFT in our DFT code, at the one k-point (¼, ¼, ¼) and at the film's own fixed lattice. r²SCAN found the structures, with the middle of a smooth cutoff at 330 eV in the searches and then at 540 eV. HSE06, DD-PBE0 and HISS are single points at those structures, at 510 eV. DD-PBE0 has 1/ε∞ = 0.288 of exact exchange, by the film's calculated ε∞, and HISS is a double range-separated hybrid. An even number of electrons was relaxed without spin, and then tested for a lower magnetic state in r²SCAN, but in the hybrids only at saddles with a narrow gap. \"HSE06, relaxed\" is no single point, but has each structure converged again in HSE06. At each charge DFT relaxed starting structures about the site, and for a full shell that stayed there a learned potential proposed more. The lowest form at the site was taken, which needn't be the lowest in the cell. Where hops were searched, it then settled, step by step, into any lower minimum that it reaches with its electrons kept, either over less than 0.2 eV or, if that minimum is no hop away, by a way no higher than its lowest hop. Values are for the settled form unless they say otherwise. Only forms with the H on metal were searched, and a hydroxyl beside trapped electrons may lie lower. Further electrons count as the defect's if a metal within 4.2 Å of the H has a good share of them, so their trap may be a new bond beside it. Some starts at −1 moved metals or an O by 1 to 3 Å to make room for one, and how fast such a form arises is unknown. The learned potential followed up only the first round of those starts, and only where that gave a new or lower form. A hop moves an O or H by over 1.5 Å to another site, or changes what an H is bonded to. It keeps any trapped electrons at every minimum and saddle on its way, and in r²SCAN has a barrier back of at least 0.15 eV. Its barrier is r²SCAN's highest saddle over the start, with no zero-point energy or correction for images. Where it has several, those within 0.1 eV of that one were tested too, and some lower ones, as where its prefactor is large. Its rate adds the waiting time over any of them that lengthens the wait by a quarter or more in some method. An untested one may still be the slowest. A rate is along that one way, and counts no time in any minimum but the start. A hop's end may fall further. A single hop may be undone, so these aren't the activation energies of diffusion. Climbing-image nudged elastic bands (NEBs) ran towards the likeliest neighbouring minima. A saddle was sought at each hump, and any that converged was relaxed down both sides, until saddles, or NEBs with no hump, joined the two ends, or a few rounds had run. The lowest hops found are given, with each sort of end in turn. Rates are from harmonic transition-state theory with quantum modes and no thermal expansion, times Skodje and Truhlar's tunnelling factor for a parabolic barrier. A prefactor is one saddle's rate divided by exp(−barrier/kT), so it includes the zero-point energy, which the barrier leaves out. Every method's rate has r²SCAN's prefactor, in which any other mode within 15 cm⁻¹ of zero counts as 15. The modes are the whole cell's, at the lower cutoff. Structures and charges are r²SCAN's. In, Ga and Zn count as bonded to O within 2.65, 2.35 and 2.5 Å, and to H within 2.45, 2.2 and 2.25. A bond to O is broken or made if it passes that by 0.15 Å on both sides. Coordinates are in Å from the O, the vacant site, the H or the middle of two H.", "film's_making": "The film is modelled by 8 cubic, periodic and stoichiometric cells of 154 atoms, with no surface and no hydrogen of their own. A learned potential cooled each from a melt, at 10 K/ps from 1,900 to 700 K, at no pressure. r²SCAN relaxed the cells to zero pressure, though a cube keeps a shear stress of about 1 GPa, and aged them: it put a vacancy (neutral, and +2) or a proton at each O, or a hydride beside each metal atom, relaxed, undid that and relaxed again, and kept any form that was over 0.04 eV lower with no O–O or metal–metal bond. A wider search can still find lower ones. A sputtered or ALD film isn't made so, and its structure may differ.", "known_errors": "At 34 sites r²SCAN's search was repeated with twice the effort and another seed. Of their 50 lowest barriers, 37 stayed within 0.05 eV. The rest moved by a median of 24%, and three several-fold, mostly as the defect began in another form. At the full cutoff and with opposite finite differences, 12 hops' r²SCAN prefactors moved by 0.08 of a decade (root mean square; 20%), but the harmonic approximation itself wasn't tested. Converged again in cells eight times as large, in r²SCAN at the lower cutoff, 61 barriers moved by 0.10 eV (root mean square; 12% of their mean), and most where the defect rearranges the film widely. Nine more had saddles whose filled level lay over r²SCAN's conduction edge or within 0.3 eV of it, and at least four of those ionised. Even with their electrons kept at the defect, the nine fell by 25% on average (17% in HSE06 at those structures), and two by over 75%. At the same structures, 31 r²SCAN barriers differed in VASP by 0.05 eV (root mean square; 6%). Against the RPA at the same structures, 36 barriers of defects with H were on average 12% lower in r²SCAN, and 7 to 8% in HSE06 and DD-PBE0, while HISS's scattered by 12%. For 24 of bare vacancies, the root mean square difference was 5% in HSE06 and DD-PBE0, 10% in r²SCAN and 14% in HISS.", "lab_check": "We found no measured barrier or rate that is known to be this defect's, so these values are unchecked. Models of films' anneals and transistors' drift that were built on like calculations have missed their tests against measurements.", "cell": {"atoms": "In7 Ga21 Zn42 O84", "side_Å": 12.36, "film's_density_g/cm³": 5.44}, "site": "cell 5, site 100 (GaZn3), an O that was chosen at random, apart from its cell's others", "charges": [{"charge": "+1", "start": {"vacant_O_site_in_the_perfect_film": {"its_metals_(and_how_many_O_each_has)": "Ga at 1.94 Å (5 O), Zn at 2.04 Å (4 O), Zn at 2.19 Å (4 O), Zn at 2.22 Å (5 O)", "Bader_charge_e": -1.29, "electron's_potential_energy_over_the_mean_at_O_eV": 0.34}, "hydrogen_is": "H on metal", "hydrogen": [{"nearest_O_Å": 2.683, "its_metals": "Zn at 1.64 Å (3 O), Zn at 1.75 Å (3 O)", "Bader_charge_e": -0.42}]}, "search": "49 relaxations at neighbouring places, 39 NEBs and 42 saddles", "ionising": "It can give electrons to the conduction band, as it becomes a hydroxyl. In r²SCAN the lowest such way found has its top 2.50 eV over the start. That is only an upper bound, and has no rate, since the band lies well over its true edge at this k-point.", "hops": [{"hop": "from H on metal to a hydroxyl", "saddles_on_the_way": 1, "H_moves_Å": [3.51], "film's_change": {"furthest_move": "Zn by 1.09 Å", "move_over_0.5_Å": "2 Zn and 1 O", "bonds_broken": "2 Zn–O", "bonds_made": "1 Zn–O"}, "saddle": {"its_unstable_mode_moves_most": "H", "hydrogen": [{"nearest_O_Å": 1.599, "its_metals": "Zn at 1.61 Å (2 O), Zn at 1.77 Å (3 O)", "Bader_charge_e": -0.11}], "atoms_within_3.5_Å_of_the_moving_H_xyz": "H 0.00 0.00 0.00; O 0.58 -1.32 0.69; Zn 0.16 1.56 0.37; Zn -0.85 0.20 -1.53; O -1.88 -1.32 -0.65; Ga -0.54 -2.55 0.01; Zn 2.28 -1.41 -0.07; Ga -2.76 -0.54 0.80; O 0.78 1.04 -2.62; O -0.65 2.11 2.05; O -1.84 -0.69 2.37; O 1.33 3.02 0.01; O 3.08 1.05 0.99; O -3.15 1.25 0.56; Ga -0.96 0.66 3.25", "imaginary_wavenumber_cm⁻¹": 558}, "end": {"hydrogen_is": "a hydroxyl", "hydrogen": [{"nearest_O_Å": 0.972, "next_O_Å": 1.93, "between_those_O_Å": 2.79, "nearest_O's_metals": "Ga at 1.85 Å (4 O), Zn at 1.93 Å (4 O)", "Bader_charge_e": 0.6}], "trapped_electrons": {"of_the_highest_filled_level": "Zn with 2 O has 25% (and gains 0.66 e), Zn with 3 O has 20% (and gains 0.42 e)", "closest_of_those_metals": "Zn–Zn at 2.34 Å, against 2.68 in the perfect film"}}, "end_over_the_start_eV": {"r²SCAN": 0.48, "HSE06": 0.46, "DD-PBE0": 0.49, "HISS": 0.6, "HSE06, relaxed": 0.44}, "barrier_eV": {"r²SCAN": 1.44, "HSE06": 1.54, "DD-PBE0": 1.6, "HISS": 1.73, "HSE06, relaxed": 1.54}, "barrier's_range_across_methods": {"eV": 0.29, "percent_of_their_mean": 19}, "zero-point_change_eV": -0.06, "rates": {"100 °C": {"prefactor_THz": 1800.0, "log10_of_the_rate_per_second": {"r²SCAN": -4.2, "HSE06": -5.6, "DD-PBE0": -6.3, "HISS": -8.2, "HSE06, relaxed": -5.5}, "range_in_decades": 4.0, "H's_rate_over_D's": 1.7}, "250 °C": {"prefactor_THz": 1300.0, "log10_of_the_rate_per_second": {"r²SCAN": 1.2, "HSE06": 0.3, "DD-PBE0": -0.2, "HISS": -1.6, "HSE06, relaxed": 0.3}, "range_in_decades": 2.8, "H's_rate_over_D's": 1.5}, "400 °C": {"prefactor_THz": 1200.0, "log10_of_the_rate_per_second": {"r²SCAN": 4.3, "HSE06": 3.5, "DD-PBE0": 3.1, "HISS": 2.1, "HSE06, relaxed": 3.6}, "range_in_decades": 2.2, "H's_rate_over_D's": 1.4}}, "notes": ["Its prefactor is unusually large, as the modes are much softer at the saddle. The harmonic rate may be too high."]}, {"hop": "from H on metal to a hydroxyl", "saddles_on_the_way": 1, "H_moves_Å": [1.73], "film's_change": {"furthest_move": "Zn by 1.17 Å", "move_over_0.5_Å": "1 Zn and 1 O", "bonds_broken": "1 Zn–O", "bonds_made": "1 Zn–O"}, "saddle": {"its_unstable_mode_moves_most": "H", "hydrogen": [{"nearest_O_Å": 1.298, "next_O_Å": 2.57, "between_those_O_Å": 2.92, "nearest_O's_metals": "Ga at 1.86 Å (4 O), Ga at 1.90 Å (4 O), Zn at 2.40 Å (5 O)", "Bader_charge_e": 0.13}], "atoms_within_3.5_Å_of_the_moving_H_xyz": "H 0.00 0.00 0.00; O -1.02 -0.16 0.78; Zn 0.97 -0.87 -1.40; Zn 2.15 -0.16 0.60; Ga -0.69 -2.01 1.08; Zn -0.03 1.87 1.60; O 0.12 -2.52 -0.51; Ga -2.79 0.13 0.25; O 1.48 0.64 2.32; Zn -1.13 0.35 -2.82; O -2.63 0.55 -1.57; O -1.49 2.83 0.48; O 0.08 -1.13 -3.07; O 0.26 -2.08 2.64; O 2.64 -2.13 0.61", "imaginary_wavenumber_cm⁻¹": 1327}, "end": {"hydrogen_is": "a hydroxyl", "hydrogen": [{"nearest_O_Å": 1.001, "next_O_Å": 2.62, "between_those_O_Å": 2.9, "nearest_O's_metals": "Ga at 1.88 Å (4 O), Ga at 1.94 Å (4 O)", "Bader_charge_e": 0.51}], "trapped_electrons": {"of_the_highest_filled_level": "Zn with 3 O has 18% (and gains 0.58 e), Zn with 3 O has 13% (and gains 0.33 e)", "closest_of_those_metals": "Zn–Zn at 2.42 Å, against 2.68 in the perfect film"}}, "end_over_the_start_eV": {"r²SCAN": 1.17, "HSE06": 1.23, "DD-PBE0": 1.3, "HISS": 1.52, "HSE06, relaxed": 1.21}, "barrier_eV": {"r²SCAN": 1.47, "HSE06": 1.57, "DD-PBE0": 1.65, "HISS": 1.89, "HSE06, relaxed": 1.57}, "barrier's_range_across_methods": {"eV": 0.42, "percent_of_their_mean": 26}, "zero-point_change_eV": -0.11, "rates": {"100 °C": {"prefactor_THz": 4400.0, "log10_of_the_rate_per_second": {"r²SCAN": -4.2, "HSE06": -5.6, "DD-PBE0": -6.6, "HISS": -9.8, "HSE06, relaxed": -5.5}, "range_in_decades": 5.7, "H's_rate_over_D's": 3.7}, "250 °C": {"prefactor_THz": 1400.0, "log10_of_the_rate_per_second": {"r²SCAN": 1.0, "HSE06": 0.0, "DD-PBE0": -0.7, "HISS": -3.0, "HSE06, relaxed": 0.0}, "range_in_decades": 4.0, "H's_rate_over_D's": 2.3}, "400 °C": {"prefactor_THz": 850.0, "log10_of_the_rate_per_second": {"r²SCAN": 3.9, "HSE06": 3.1, "DD-PBE0": 2.6, "HISS": 0.8, "HSE06, relaxed": 3.2}, "range_in_decades": 3.1, "H's_rate_over_D's": 1.9}}}, {"hop": "H moves among the metals", "saddles_on_the_way": 1, "H_moves_Å": [3.66], "film's_change": {"furthest_move": "Zn by 0.96 Å", "move_over_0.5_Å": "3 Zn", "bonds_broken": "1 Zn–O"}, "saddle": {"its_unstable_mode_moves_most": "H", "hydrogen": [{"nearest_O_Å": 2.311, "its_metals": "Zn at 1.60 Å (3 O)", "Bader_charge_e": -0.41}], "atoms_within_3.5_Å_of_the_moving_H_xyz": "H 0.00 0.00 0.00; Zn -1.33 0.41 -0.79; Zn 1.59 -0.94 1.33; O -0.11 -0.56 2.24; Zn -0.10 1.39 1.89; O 0.05 1.67 -1.66; Ga -1.22 -1.68 1.23; O 2.55 0.01 -0.09; O -2.47 -0.41 0.63; O -0.74 -2.78 -0.20; Zn 0.33 -2.31 -1.84; In 2.09 1.89 -1.08; O 1.55 -1.05 -2.54; Zn 0.50 0.44 -3.18; O -2.69 0.66 -2.07; O 2.23 1.49 2.23; O 0.54 3.26 1.14", "imaginary_wavenumber_cm⁻¹": 449}, "end": {"hydrogen_is": "H on metal", "hydrogen": [{"nearest_O_Å": 2.414, "its_metals": "Zn at 1.60 Å (3 O), Zn at 1.84 Å (4 O)", "Bader_charge_e": -0.43}]}, "end_over_the_start_eV": {"r²SCAN": 1.24, "HSE06": 1.28, "DD-PBE0": 1.29, "HISS": 1.37, "HSE06, relaxed": 1.27}, "barrier_eV": {"r²SCAN": 1.68, "HSE06": 1.76, "DD-PBE0": 1.79, "HISS": 1.95, "HSE06, relaxed": 1.75}, "barrier's_range_across_methods": {"eV": 0.26, "percent_of_their_mean": 15}, "zero-point_change_eV": -0.07, "rates": {"100 °C": {"prefactor_THz": 1000.0, "log10_of_the_rate_per_second": {"r²SCAN": -7.7, "HSE06": -8.7, "DD-PBE0": -9.1, "HISS": -11.3, "HSE06, relaxed": -8.6}, "range_in_decades": 3.5, "H's_rate_over_D's": 1.5}, "250 °C": {"prefactor_THz": 820.0, "log10_of_the_rate_per_second": {"r²SCAN": -1.3, "HSE06": -2.0, "DD-PBE0": -2.3, "HISS": -3.8, "HSE06, relaxed": -2.0}, "range_in_decades": 2.5, "H's_rate_over_D's": 1.4}, "400 °C": {"prefactor_THz": 740.0, "log10_of_the_rate_per_second": {"r²SCAN": 2.3, "HSE06": 1.7, "DD-PBE0": 1.5, "HISS": 0.3, "HSE06, relaxed": 1.8}, "range_in_decades": 2.0, "H's_rate_over_D's": 1.4}}}]}], "note_on_the_runs": "A run of rough relaxations has up to four, with the time of all and the steps of the longest.", "run_times": ["rough r²SCAN relaxations of a search, in our DFT code, 13 runs (154 atoms): 328 to 672 s each on 8 vCPUs (AMD EPYC).", "rough r²SCAN bands, with their saddles and descents, in our DFT code, 39 runs (154 atoms): 129 to 1,638 s each on 8 vCPUs (AMD EPYC, Intel Xeon).", "r²SCAN saddle search and single point, in our DFT code, 4 runs (154 atoms): 181 to 349 s each on 8 vCPUs (AMD EPYC).", "single points in HSE06, DD-PBE0, HISS, with the search for lower states, in our DFT code, 6 runs (154 atoms): 36 to 46 s each on one H200.", "HSE06 saddle search and single point, in our DFT code, 3 runs (154 atoms): 22 to 35 s each on one H200.", "r²SCAN relaxation and single point, in our DFT code, 3 runs (154 atoms): 124 to 231 s each on 8 vCPUs (AMD EPYC).", "HSE06 relaxation and single point, in our DFT code, 3 runs (154 atoms): 19 to 30 s each on one H200.", "the whole cell's rough r²SCAN force constants, by finite differences, in our DFT code (154 atoms): 142 s on one H100.", "the whole cell's rough r²SCAN force constants, by finite differences, in our DFT code, 3 runs (154 atoms): 130 to 142 s each on one H200."]}